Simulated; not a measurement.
{"property": "nucleation of a metal on a surface: a small cluster, flat against heaped", "metal": "Sn", "atoms": 4, "substrate": "bare α-Al₂O₃(0001)", "series": ["Sn clusters on bare α-Al₂O₃(0001), by the number of atoms", "Clusters of 4 atoms on bare α-Al₂O₃(0001), by the metal", "Clusters of 4 Sn atoms, by the substrate"], "slab": "The slab was cut from the bulk crystal, with 4 Al–O₃–Al layers, of which the lowest is held. Its back is bare and relaxed. Its cell has 140 atoms.", "method": "Plane-wave PAW DFT, with a dipole correction, a 2×2 k-mesh and 0.03 eV of Gaussian smearing, from which the energies are extrapolated to none. r²SCAN+rVV10 (cutoff 570 eV) chose the structures. PBEsol (510 eV) and rev-vdW-DF2 (510 eV) relaxed those again wherever they give a value, with no wider search. All are on r²SCAN+rVV10's lattice. HSE06+D3(BJ) (510 eV) gives single points on r²SCAN+rVV10's structures. In the DFT code each final energy had a search for lower electronic states with collinear spins, which doesn't try every magnetic order. There is no spin–orbit, zero-point or thermal term, and no vibrations were calculated. The free atom is in each method's lowest state, which needn't be the real atom's.", "search": "The learned potentials PET-MAD-S v1.6.0 and PET-OMat-S v1.0.0 (with D3) and a third one relaxed 470 random, grown and altered starts, and any that split or came within 4.3 Å of its periodic image was dropped. r²SCAN+rVV10 at 450 eV on a 1×1 k-mesh shifted off Γ began to relax 20 of their low structures, and went on with 8, of which 3 had the full settings. A potential also chose some of the relaxations' steps, but every structure here ends on DFT's own forces (at most 0.06 eV/Å, or 0.08 in the other relaxed methods).", "definitions": "A cluster is heaped if an atom sits on top of others, or stands over 1.2 Å above one and clearly further from the slab, so an upright one counts. Any other is called flat, and can be tilted, puckered or even three-dimensional. Either may be a saddle. One under which a bond of the slab has parted counts apart, as reacted. Reactions, alloying and defects weren't searched for. But for their difference, the energies are of the lower of flat and heaped, and a positive binding is a gain.", "known_errors": "This method missed our own marks against measurements. In r²SCAN+rVV10, dimers' binding on metals had a median error of 47% (0.09 eV; always guessing the measured median gives 34%), too strong in 6 of 14, with the right sign in 10 of 11 changes over 0.1 eV. Lone atoms' binding, nearly all on metals, had a median error of 26% (0.53 eV; always guessing the measured median gives 15%), too strong in 21 of 26, with the right sign in 48 of 62 changes over 0.1 eV. Whether the flat cluster of six is the lower gave the observed wetting in 50 of 59 pairs, and wrongly said 'wets' in 9 and 'does not wet' in 0, while guessing that metals alone are wetted gets 50. No nitride, silica or passivated face was among these. A search of twice the effort from another seed, on 25 random pairs of this sort, ended over 0.1 eV lower for 8 of 129 structures and as much higher for 1 (by at most 1.2 eV, or 11% of that one's binding against free atoms). It found 6 forms that the first hadn't, and missed 3. With a denser mesh (and a metal one layer thicker) or a wider sheet, the binding per atom of 12 clusters of four against free atoms moved by at most 0.09 eV (2%). Heaped less flat moved by at most 0.11 eV (10% of its mean size), but for one case whose new search missed the lowest heap, by 2.0 eV.", "doubts": ["Some of these results are doubtful; see the notes after them."], "note": "Its flat form's atoms differ in height by 1.4 Å, so that form isn't a level layer.", "energies_eV": {"heaped less flat, for the whole cluster (positive if flat is lower)": {"r²SCAN+rVV10": 0.53, "PBEsol": 0.55, "rev-vdW-DF2": 0.49, "HSE06+D3(BJ)": 0.53}, "binding per atom, against lone adatoms": {"r²SCAN+rVV10": 1.09, "PBEsol": 1.11, "rev-vdW-DF2": 0.95, "HSE06+D3(BJ)": 1.14}, "binding of the last atom, against a lone adatom": {"r²SCAN+rVV10": 1.43, "PBEsol": 1.51, "rev-vdW-DF2": 1.2}, "binding per atom, against free atoms": {"r²SCAN+rVV10": 3.0, "PBEsol": 3.12, "rev-vdW-DF2": 2.94, "HSE06+D3(BJ)": 3.06}, "binding against two clusters, of 2 and 2 atoms": {"r²SCAN+rVV10": 2.13, "PBEsol": 2.23, "rev-vdW-DF2": 1.88, "HSE06+D3(BJ)": 2.31}}, "agreement_on_the_sign": {"heaped less flat, for the whole cluster (positive if flat is lower)": "all 4 methods agree", "binding per atom, against lone adatoms": "all 4 methods agree"}, "structures_in_r²SCAN+rVV10": {"surface_cell_ang": [[12.58, 0.0], [-6.29, 10.89]], "flat": {"shape": "three-dimensional", "raised_atoms": 0, "distances_between_neighbours_ang": [2.79, 2.96, 2.96, 3.02, 3.04], "each_atom's_nearest_in_the_slab_ang": ["O 2.28, O 2.60", "Al 2.82", "O 2.52, Al 2.71", "O 2.47, Al 2.77"], "heights_over_the_clean_slab's_highest_atom_but_H_ang": [1.92, 3.3, 2.37, 2.17], "largest_move_of_a_slab_atom_but_H_ang": 0.67, "bader_charge_e": 0.18, "atoms'_Hirshfeld_moments_muB": [0.0, 0.0, 0.0, 0.0], "moment_of_the_cell_muB": 0.0, "highest_filled_and_lowest_empty_level_on_the_mesh_from_the_vacuum_eV": [-5.04, -3.12], "binding_within_the_cluster_lifted_off_and_frozen_eV": 8.65, "binding_of_that_frozen_cluster_to_the_slab_eV": 3.36, "distance_to_its_periodic_image_ang": 7.8, "atoms_from_its_middle_ang": ["Sn -2.43 0.01 -0.52", "Sn -0.04 1.23 0.86", "Sn 0.12 -1.58 -0.07", "Sn 2.35 0.35 -0.27"], "nearest_slab_atoms_ang": ["O -1.39 0.36 -2.53", "O 1.47 0.81 -2.53", "O 0.50 -1.62 -2.56", "O -3.95 -0.08 -2.63", "Al 0.79 -3.29 -2.07", "Al 4.36 -0.13 -2.12", "Al -0.08 1.45 -1.95", "O 3.09 -1.19 -2.64", "O -2.16 -2.25 -2.62", "O -3.04 2.35 -2.57", "O 4.11 1.48 -2.66", "Al -3.76 -1.76 -3.10"]}, "heaped": {"shape": "planar", "raised_atoms": 1, "distances_between_neighbours_ang": [2.76, 2.77, 2.86, 3.23, 3.26], "each_atom's_nearest_in_the_slab_ang": ["Al 2.76", "O 2.23, O 2.25", "Al 2.77", "O 4.91"], "heights_over_the_clean_slab's_highest_atom_but_H_ang": [3.01, 1.73, 2.9, 4.68], "largest_move_of_a_slab_atom_but_H_ang": 0.72, "bader_charge_e": 0.09, "atoms'_Hirshfeld_moments_muB": [0.0, 0.0, 0.0, 0.0], "moment_of_the_cell_muB": 0.0, "highest_filled_and_lowest_empty_level_on_the_mesh_from_the_vacuum_eV": [-4.9, -3.55], "binding_within_the_cluster_lifted_off_and_frozen_eV": 8.29, "binding_of_that_frozen_cluster_to_the_slab_eV": 3.2, "distance_to_its_periodic_image_ang": 9.1, "atoms_from_its_middle_ang": ["Sn -0.85 -1.20 -0.07", "Sn -1.70 1.68 -1.35", "Sn 1.19 0.81 -0.18", "Sn 1.36 -1.29 1.60"], "nearest_slab_atoms_ang": ["O -2.14 0.44 -3.15", "O -1.25 2.83 -3.22", "Al -1.86 -1.26 -2.64", "Al 1.71 1.88 -2.68", "O 0.43 0.89 -3.32", "O -4.03 2.40 -3.26", "Al -0.91 1.37 -4.48", "Al -2.81 3.52 -3.79", "O -0.35 -1.76 -3.29"]}}, "states_in_HSE06+D3(BJ)": {"flat": {"moment_of_the_cell_muB": 0.0, "highest_filled_and_lowest_empty_level_on_the_mesh_from_the_vacuum_eV": [-5.15, -2.86]}, "heaped": {"moment_of_the_cell_muB": 0.0, "highest_filled_and_lowest_empty_level_on_the_mesh_from_the_vacuum_eV": [-5.04, -3.28]}, "clean slab": {"band_edges_from_the_vacuum_on_a_3x3_mesh_through_Gamma_eV": [-7.36, -1.19]}, "D3's_part_of_heaped_less_flat_which_can_jump_with_coordination_eV": 0.26}, "lone_adatom": {"binding_against_the_free_atom_eV": {"r²SCAN+rVV10": 1.92, "PBEsol": 2.01, "rev-vdW-DF2": 1.99, "HSE06+D3(BJ)": 1.92}, "in_r²SCAN+rVV10": {"each_atom's_nearest_in_the_slab_ang": ["O 2.16"], "heights_over_the_clean_slab's_highest_atom_but_H_ang": [1.84], "largest_move_of_a_slab_atom_but_H_ang": 0.4, "bader_charge_e": 0.2, "atoms'_Hirshfeld_moments_muB": [0.0], "moment_of_the_cell_muB": 0.0, "highest_filled_and_lowest_empty_level_on_the_mesh_from_the_vacuum_eV": [-4.58, -3.13]}}, "free_atom's_unpaired_electrons": {"r²SCAN+rVV10": 2.0, "PBEsol": 2.0, "rev-vdW-DF2": 2.0, "HSE06+D3(BJ)": 2.0}, "clean_slab_in_r²SCAN+rVV10": {"band_edges_from_the_vacuum_on_a_3x3_mesh_through_Gamma_eV": [-6.64, -1.28]}, "other_runs": "Those of the lone adatom, the clean slab and the other references are in this pair's record of two atoms, and each smaller cluster's in its own.", "notes_on_the_results": {"doubts": ["The program questioned the state or energy of the free atom in PBEsol (fractionally_occupied_shell) and the free atom in rev-vdW-DF2 (fractionally_occupied_shell)."]}, "run_times": ["relaxations with a learned potential, and not DFT, 5 runs (144 atoms): 1 to 18 s each on one shared H100.", "search for a cluster's structures on the learned potential PET-MAD-S v1.6.0 (144 atoms): 605 s on 8 vCPUs (Intel Xeon).", "search for a cluster's structures on the learned potential PET-OMat-S v1.0.0 (144 atoms): 1,443 s on 8 vCPUs (AMD EPYC).", "r²SCAN+rVV10 points of a first look at a cluster, in the DFT code, 7 runs (144 atoms): 115 to 411 s each on 8 vCPUs (AMD EPYC 9755, Intel Xeon).", "r²SCAN+rVV10 points of a first look at a cluster (first steps chosen on PET-MAD-S v1.6.0, corrected to them), in the DFT code, 7 runs (144 atoms): 117 to 355 s each on 8 vCPUs (AMD EPYC, AMD EPYC 9755, Intel Xeon).", "r²SCAN+rVV10 points of a first look at a cluster (first steps chosen on PET-OMat-S v1.0.0, corrected to them), in the DFT code, 6 runs (144 atoms): 133 to 205 s each on 8 vCPUs (AMD EPYC, Intel Xeon).", "r²SCAN+rVV10 points that relax a cluster, in the DFT code, 4 runs (144 atoms): 62 to 147 s each on 8 vCPUs (Intel Xeon).", "r²SCAN+rVV10 points that relax a cluster (first steps chosen on PET-OMat-S v1.0.0, corrected to them), in the DFT code, 2 runs (144 atoms): 39 to 125 s each on 8 vCPUs (AMD EPYC, AMD EPYC 9755).", "r²SCAN+rVV10 points that relax a cluster (first steps chosen on PET-MAD-S v1.6.0, corrected to them), in the DFT code, 2 runs (144 atoms): 341 to 562 s each on 8 vCPUs (AMD EPYC 9755, Intel Xeon).", "r²SCAN+rVV10 points that relax a cluster, with the search for lower states, in the DFT code, 3 runs (144 atoms): 268 to 610 s each on 16 vCPUs (AMD EPYC, AMD EPYC 9755, Intel Xeon 6975P-C).", "PBEsol points that relax a cluster, with the search for lower states, in the DFT code, 2 runs (144 atoms): 176 to 462 s each on 16 vCPUs (AMD EPYC, Intel Xeon).", "rev-vdW-DF2 points that relax a cluster, with the search for lower states, in the DFT code, 2 runs (144 atoms): 261 to 346 s each on 16 vCPUs (AMD EPYC 9755, Intel Xeon 6975P-C).", "HSE06+D3(BJ) single point of a cluster on its slab, with the search for lower states, in the DFT code, 2 runs (144 atoms): 1,894 to 1,901 s each on 32 vCPUs (AMD EPYC 9755).", "r²SCAN+rVV10 single points of a cluster lifted off its slab, with the search for lower states, in the DFT code, 2 runs (4 atoms): 143 to 147 s each on 8 vCPUs (AMD EPYC 9755, Intel Xeon)."]}